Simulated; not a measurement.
{"material": "amorphous Si₆₈La₂₁Al₁₁ oxynitride with 33% N", "family": "silicate, aluminate and oxynitride glasses", "design": {"Al": 11, "Mg": 0, "Sr": 0, "La": 21, "Y": 0, "Sc": 0, "Ta": 0, "Ti": 0, "nitrogen": 33}, "nominal_atomic_percent": {"Si": 26.36, "La": 8.14, "Al": 4.26, "O": 41.02, "N": 20.21}, "method": "One small cell of this glass, which a learned potential quenched from the melt. r²SCAN in the DFT code relaxed the atoms without spin, in a cell whose volume the potential had set, and HSE06 was run on the result. A gap lies between a cell's highest filled and lowest empty levels at Γ, so tail and defect states count. The formation energy is from the elements' crystals and O₂ and N₂ molecules, with no correction. The quench is many orders of magnitude faster than any real melt's, and the glass has no hydrogen or pores, so a deposited film may be denser or lighter. This composition may crystallise, unmix or lose nitrogen when it is really melted.", "check_against_measurements": "None of these values has been checked against measurements.", "atoms_in_the_cell": {"Al": 3, "La": 6, "N": 17, "O": 32, "Si": 22}, "shows_crystalline_order": false, "formation_energy_ev_per_atom": -2.374, "r2scan_gap_ev": 2.643, "hse06_gap_ev": 4.087, "relaxation": {"converged": true, "steps": 8, "energy_change_ev": -0.11, "largest_force_left_ev_per_angstrom": 0.02}, "structure_from_the_learned_potential": {"cubic_cell_side_angstrom": 10.236, "positions_angstrom": {"Al": [[0.427, 2.343, 8.575], [0.777, 9.116, 5.362], [2.837, 6.077, 8.832]], "La": [[7.707, 7.918, 5.799], [8.246, 1.848, 5.354], [0.549, 6.368, 3.016], [4.83, 4.121, 5.696], [1.085, 8.995, 9.205], [3.962, 8.962, 4.161]], "N": [[0.363, 1.815, 5.266], [9.803, 7.432, 0.876], [1.022, 2.441, 0.116], [4.274, 1.327, 1.777], [8.868, 9.09, 9.205], [8.993, 1.5, 8.29], [4.221, 8.822, 1.842], [1.686, 2.268, 2.842], [3.018, 7.913, 7.809], [8.98, 5.327, 9.345], [7.312, 10.113, 6.869], [7.53, 4.981, 1.703], [4.139, 6.709, 10.224], [0.831, 5.085, 1.071], [2.803, 5.405, 6.819], [9.242, 3.42, 3.512], [0.314, 3.93, 7.457]], "O": [[8.17, 9.234, 1.77], [9.841, 9.321, 6.732], [1.756, 7.615, 5.382], [2.19, 10.229, 5.488], [6.223, 1.636, 8.56], [8.787, 6.043, 6.628], [5.797, 2.108, 6.127], [0.088, 8.824, 3.712], [5.256, 6.45, 2.538], [9.93, 0.725, 2.069], [2.013, 0.123, 1.02], [7.631, 7.052, 3.686], [5.65, 7.966, 8.39], [1.256, 4.334, 4.762], [6.33, 5.402, 9.373], [4.627, 10.094, 7.146], [3.865, 9.81, 9.588], [1.43, 1.083, 7.78], [7.791, 3.709, 7.526], [4.393, 2.836, 3.669], [6.688, 4.613, 3.947], [5.53, 0.349, 4.056], [8.304, 10.159, 4.199], [3.202, 3.856, 1.419], [2.695, 6.858, 2.569], [2.599, 4.381, 9.257], [1.138, 6.66, 9.095], [4.42, 7.122, 5.534], [2.637, 2.798, 6.276], [6.874, 2.297, 2.802], [6.954, 7.555, 0.348], [7.596, 3.163, 10.099]], "Si": [[1.02, 1.418, 1.472], [5.944, 0.832, 7.148], [4.002, 7.144, 1.647], [6.743, 5.983, 2.897], [9.17, 9.772, 2.916], [1.695, 1.398, 6.197], [8.425, 8.334, 0.423], [4.302, 8.918, 8.251], [8.69, 10.078, 7.876], [2.981, 7.02, 6.337], [3.699, 10.124, 0.986], [0.55, 2.947, 4.02], [0.044, 6.077, 10.207], [1.879, 3.962, 0.4], [5.754, 6.907, 9.675], [5.426, 1.572, 3.057], [7.746, 3.714, 2.875], [7.606, 4.794, 10.226], [1.645, 4.207, 6.422], [3.296, 2.628, 2.421], [9.085, 4.845, 7.67], [7.634, 2.456, 8.656]]}}, "structure_relaxed_by_dft": {"cubic_cell_side_angstrom": 10.236, "positions_angstrom": {"Al": [[0.434, 2.351, 8.577], [0.78, 9.127, 5.374], [2.831, 6.077, 8.844]], "La": [[7.736, 7.951, 5.762], [8.25, 1.832, 5.369], [0.552, 6.354, 2.994], [4.799, 4.105, 5.691], [1.072, 8.96, 9.243], [3.897, 8.956, 4.135]], "N": [[0.361, 1.825, 5.261], [9.822, 7.446, 0.846], [1.031, 2.447, 0.122], [4.265, 1.324, 1.764], [8.859, 9.105, 9.216], [9.003, 1.512, 8.264], [4.254, 8.819, 1.837], [1.694, 2.27, 2.837], [3.024, 7.892, 7.813], [8.983, 5.332, 9.341], [7.313, 10.119, 6.863], [7.538, 4.977, 1.704], [4.128, 6.719, 10.221], [0.843, 5.086, 1.06], [2.803, 5.398, 6.793], [9.237, 3.414, 3.509], [0.307, 3.936, 7.444]], "O": [[8.175, 9.223, 1.788], [9.851, 9.342, 6.745], [1.773, 7.627, 5.377], [2.197, 0.007, 5.489], [6.239, 1.649, 8.558], [8.771, 6.058, 6.624], [5.763, 2.1, 6.131], [0.095, 8.821, 3.722], [5.235, 6.417, 2.53], [9.938, 0.713, 2.072], [2.013, 0.101, 1.053], [7.6, 7.068, 3.67], [5.66, 7.957, 8.41], [1.247, 4.342, 4.743], [6.313, 5.404, 9.398], [4.641, 10.077, 7.184], [3.831, 9.784, 9.593], [1.432, 1.092, 7.777], [7.792, 3.73, 7.537], [4.4, 2.842, 3.647], [6.707, 4.615, 3.959], [5.504, 0.341, 4.05], [8.304, 10.143, 4.209], [3.221, 3.881, 1.419], [2.71, 6.894, 2.588], [2.6, 4.384, 9.25], [1.131, 6.64, 9.074], [4.431, 7.108, 5.529], [2.631, 2.812, 6.269], [6.871, 2.291, 2.815], [6.966, 7.535, 0.368], [7.608, 3.164, 10.106]], "Si": [[1.024, 1.413, 1.472], [5.937, 0.828, 7.163], [4.005, 7.144, 1.638], [6.732, 5.974, 2.89], [9.178, 9.77, 2.922], [1.686, 1.404, 6.198], [8.428, 8.338, 0.433], [4.3, 8.896, 8.278], [8.687, 10.086, 7.884], [2.992, 7.022, 6.332], [3.7, 10.112, 0.984], [0.544, 2.949, 4.009], [0.046, 6.074, 10.203], [1.899, 3.96, 0.397], [5.753, 6.914, 9.701], [5.424, 1.555, 3.048], [7.742, 3.71, 2.879], [7.611, 4.798, 10.225], [1.628, 4.213, 6.404], [3.303, 2.64, 2.404], [9.084, 4.862, 7.662], [7.647, 2.468, 8.654]]}}, "run_times": ["a learned potential's quench at 7 K/ps in LAMMPS, 4 melts to a run, 4 runs (397 to 400 atoms): 4,510 to 5,756 s each on 4 vCPUs (AMD EPYC).", "a learned potential's quench of 6 small cells in LAMMPS (80 atoms): 226 s on 4 vCPUs (AMD EPYC).", "r²SCAN relaxation, 6 runs (80 atoms): 35 to 79 s each on 16 vCPUs (AMD EPYC, Intel Xeon).", "r²SCAN single point, 6 runs (80 atoms): 6 to 13 s each on 16 vCPUs (AMD EPYC, Intel Xeon).", "HSE06 single point, 6 runs (80 atoms): 18 to 56 s each on 16 vCPUs (AMD EPYC, Intel Xeon)."]}